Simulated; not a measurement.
{"formula": "CdInSbSe", "space_group": "R3m", "property": "infrared spectrum", "method": {"name": "r²SCAN+rVV10, from the harmonic vibrations at Γ and the Born charges, with the response to a field in r²SCAN", "program": "dft", "known_error": "In our tests of r²SCAN on 200 measured infrared and Raman lines of 41 crystals, half of the frequencies were within 1.6% and nine in ten within 7%, soft ones worst, but no intensity was compared with a measurement."}, "notes": ["By symmetry, the optical modes are 3A1 + 3E, seen in both Raman and infrared spectra.", "Only a few kinds of bond are examined in naming a mode's motion, so it may also stretch others.", "The lines are at their harmonic, transverse frequencies. Stability away from Γ wasn't calculated. Intensities are areas, averaged over directions and for a mole of the formula as it's written. A relative one has the largest as 100. Brackets give the direction of the field that is absorbed. Only the main shares of the kinetic energy are given.", "The remaining notes are on the crystal's structure and ground state.", "With spin–orbit coupling a gap in r²SCAN+rVV10 is usually too narrow, so it needn't be nearer the real one than the gap without."], "caution": "Some of these results are doubtful; see the notes after them.", "structure": {"cell": {"a": 4.493, "c": 21.742}, "sites": [["Cd", "3a", 0, 0, 0], ["In", "3a", 0, 0, 0.506], ["Sb", "3a", 0, 0, 0.1282], ["Se", "3a", 0, 0, 0.6278]], "relaxed_in": "r²SCAN+rVV10", "starting_structure": "a guess, made by putting other elements into a structure that a learned potential had relaxed, and scaling its cell"}, "values": {"infrared_active_lines": 6, "strongest_line_cm-1": null}, "ground_state": {"method": "r²SCAN+rVV10", "program": "dft", "energy_above_hull_meV_per_atom": 35, "magnetic_order": "none"}, "notes_on_the_results": {"notes": ["In r²SCAN+rVV10 the least direct gap is only 0.11 eV, under our limit of 0.3 eV, below which the response to a field may not be converged. So the spectrum's numbers are only as calculated, and none but the number of lines counts as a value.", "The Born charges, as means over directions and each element's atoms, are 2.25 for Cd, 2.45 for In, −1.99 for Sb and −2.71 for Se.", "The highest longitudinal wave lies at 208 cm⁻¹.", "Spin–orbit coupling closes the gap in r²SCAN+rVV10, so these values, which leave it out, may be far off.", "The remaining notes are on the crystal's structure and ground state.", "In r²SCAN+rVV10, a gap as narrow as this crystal's is often half the real one, or less."]}, "run_times": {"this_property": ["r²SCAN+rVV10 finite-difference Γ-point phonons with their ground state (4 atoms, 338 k-points): 26 s on 16 vCPUs (AMD EPYC).", "r²SCAN DFPT permittivity and Born charges with their ground state (4 atoms, 338 k-points, 8,000-point k-mesh for the density and further k-points of its own for the field's response): 90 s on 16 vCPUs (AMD EPYC).", "Together these used 31 vCPU-minutes."]}}